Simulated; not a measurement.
{"formula": "Sc4SnN3", "space_group": "P6_3/mmc", "property": "Bader charges", "method": {"name": "r²SCAN, with Bader's analysis of the density", "program": "our DFT code", "known_error": "In our tests on over 100 crystals, our DFT code's and VASP's mean charges of an element differed by 0.01 e in the median, and by about 0.3 e at most, in perchlorates, where our DFT code's match a calculation with all the electrons."}, "notes": ["Sites are numbered by element in the order of the structure's list, and are given only where an element's atoms differ by 0.05 e or more.", "A Bader charge is not an oxidation state: in a salt it's usually smaller, and in an alloy it also counts how the atoms share the space.", "Our own script averages the atoms' charges, and gives any maximum of the density on a bond between two like atoms of a non-metal or metalloid to those atoms.", "Electrons between the atoms, as in an electride, count as an atom's unless the density has a maximum there.", "The values leave out spin–orbit coupling."], "structure": {"cell": {"a": 3.241, "c": 24.748}, "sites": [["Sc", "4e", 0, 0, 0.1511], ["Sc", "4f", "1/3", "2/3", 0.0503], ["Sn", "2c", "1/3", "2/3", 0.25], ["N", "2a", 0, 0, 0], ["N", "4f", "1/3", "2/3", 0.6067]], "relaxed_in": "r²SCAN", "starting_structure": "a guess, made by putting other elements into a known structure and scaling its cell"}, "values": {"mean_charges_e": {"Sc": 1.73, "Sn": -1.1, "N": -1.94}, "charges_of_unlike_sites_e": {"Sc1": 1.65, "Sc2": 1.81}, "mean_basin_volumes_Å3": {"Sc": 9.7, "Sn": 30.0, "N": 14.6}}, "ground_state": {"method": "r²SCAN", "program": "our DFT code", "energy_above_hull_meV_per_atom": 4, "magnetic_order": "none"}, "run_times": {"this_property": ["Our DFT code, r²SCAN single point with Bader charges (16 atoms, 450 k-points): 30 s on 4 vCPUs (AMD EPYC)."]}}